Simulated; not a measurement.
{"title": "Electromigration through the bulk of Cu: activation energies and diffusion coefficients", "crystal": {"formula": "Cu", "structure": "fcc", "space group": "Fm-3m (225)", "r²SCAN conventional cell's edges in Å, and its angles": [3.576, 3.576, 3.576, 90.0, 90.0, 90.0]}, "method": "Plane-wave PAW DFT in our DFT code, in a periodic cell of 108 sites, at the perfect crystal's lattice at 0 K, with no spin–orbit coupling or zero-point energy. The learned potential PET-MAD proposed the starting structures, and gives none of the values. Structures and vibrations are r²SCAN's, without spin, with 0.25 eV of Gaussian smearing and k-points about 0.21 Å⁻¹ apart. Energies are single points on an interpolated mesh that is three times as fine, extrapolated from 0.15 eV of smearing to none, each with a search for lower electronic and magnetic states at 0.41 Å⁻¹. PBEsol and RPBE take those structures, scaled to their own volumes of the crystal. The smooth cutoff's middle is 450 eV in r²SCAN and 360 eV in the others. Each energy is corrected to zero pressure, by r²SCAN's stress and bulk modulus. Saddles are from climbing-image elastic bands, and each carrier counts only the lowest routes that were found.", "lab_check": "This method missed its lab check. The main method differed from the measured values of 12 energies of vacancies' formation and migration by 12% on average; 5 elements' activation energies of self-diffusion by 3% on average; 5 elements' diffusion coefficients at high temperatures by a factor of 6.9 on average (all too low); 7 tracers' activation energies in compounds by 27% on average (5 too high); and 4 tracers' diffusion coefficients in compounds by a factor of 110 on average (all too low). Those are in Al, Co, Cu, Mo, MoSi2, Ni2Si, Ni3Al, NiAl, TiAl and W, and we found no firm value for Ru, Rh or Ir. Only the compounds' tracers were outside our limits. Compounds were taken as exactly stoichiometric, though a slight excess of one element can move their energies by more than these misses.", "our_tests": "In r²SCAN, in five or six crystals of high symmetry, cells of over twice the size moved 24 single defects' formation energies by 2% on average (0.13 eV at most), and 10 vacancies' barriers by 2% (0.08 eV). One of those cells' 9 searches for an interstitial missed its lowest form, by 0.2 eV. Denser k-points moved such energies by under 1% on average, and prefactors by up to threefold. A second search, on another potential, repeated 20 of 20 defects' barriers, and VASP's single points differed on 13 by under 1% on average (0.04 eV at most). A search can still miss a lower form or route. ", "about": "A current moves atoms by biasing their diffusion, and this gives that diffusion through the bulk, from the listed carriers alone. Their walks' count of parallel paths can be threefold off. A narrow line's surfaces and boundaries are usually faster. An activation energy is the slope of an Arrhenius plot at 300 °C, and includes the carrier's formation. An element's D is its drift speed under a unit force on its atoms, times kT. A tracer's is less by its correlation factor. Defects are dilute and in equilibrium, which a real film may be far from at 400 °C or less. All methods take their entropies from r²SCAN's classical harmonic vibrations, with any under 1.0 THz raised to that, and with an even thermal expansion to first order. Electrons' and spins' entropies are left out. The temperatures stand for a working chip, an accelerated test and the hottest step in making its wiring, at zero pressure. The current's force isn't calculated here.", "by composition": {"pure": {"in any direction": {"each carrier's activation energy at its limiting saddle, eV": {"Cu vacancy": {"r²SCAN": 1.96, "PBEsol": 2.07, "RPBE": 1.68}, "divacancy": {"r²SCAN": 2.79, "PBEsol": 2.96, "RPBE": 2.38}}, "Cu": {"set mainly, in r²SCAN at 300 °C, by the": "Cu vacancy", "activation energy, eV": {"r²SCAN": 1.96, "PBEsol": 2.07, "RPBE": 1.68, "spread": "0.39 eV, or 20% of their mean size"}, "r²SCAN prefactor, cm²/s": 0.05, "r²SCAN activation volume, in atoms' volumes": 0.83, "log10 of D, in cm²/s": {"100 °C": {"r²SCAN": -27.8, "PBEsol": -29.3, "RPBE": -24.1, "spread": 5.2}, "300 °C": {"r²SCAN": -18.6, "PBEsol": -19.5, "RPBE": -16.1, "spread": 3.4}, "400 °C": {"r²SCAN": -16.0, "PBEsol": -16.8, "RPBE": -13.9, "spread": 2.9}}}}}}}